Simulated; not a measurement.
{"property": "segregation of a dopant, solute or vacancy to a planar fault", "host": "Ir", "host_structure": "fcc", "fault": "top of the slip by 1/6[1 1 -2] on (1 1 1)", "guest": "Si on a site of Ir", "series": ["Guests on sites of Ir at the top of the slip by 1/6[1 1 -2] on (1 1 1) in fcc Ir"], "definition": "A segregation energy is that of the cell with the guest at a site, less that with it at the reference, 10.0 Å from the fault's middle. A negative one means that the fault binds the guest. The crystal has slipped by 0.58 of the vector, where its energy is highest, so a negative one lowers the barrier to slip.", "method": "r²SCAN, with plane waves and PAW, in a fixed periodic cell of 120 sites, in which the faults lie 22 Å apart and the guest 9.4 Å from its images. The learned potential PET-MAD, which knows no charge, relaxed 15 starts, with the guest or its neighbours pushed off each site. r²SCAN relaxed every atom, from each ideal site, keeping each start's symmetry, with each atomic plane's centre held sideways. The plane waves faded out smoothly about a cutoff of 570 eV, with Gaussian smearing of 0.2 eV, and energies are taken to zero width. It was relaxed on 4×4×1 k-points, and its energy is on 7×7×2. The DFT code's search for lower electronic states ran on each final structure, on the coarser mesh, and included magnetic ones. PBEsol and RPBE repeated the main sites as single points on r²SCAN's structures, at 330 and 330 eV. The structures were scaled by 0.996 for PBEsol and 1.011 for RPBE, which brings the pure host to that functional's own volume. There is no spin–orbit coupling, and no vibration or temperature. Neighbours are listed out to 3.32 Å, or to 1.22 times the nearest one's distance if that is more.", "known_errors": "These segregation energies haven't been checked against measurements. Wider or longer cells, or denser k-meshes, moved the energies of ten substitutional solutes in nonmagnetic elemental metals by 0.005 eV (5%) on average, and at most by 0.02. Larger cells weren't tried in compounds. A search with three times the starts and no symmetry changed one of 13 cases drawn at random, none of them an interstitial, by over 0.01 eV. That was Ni in TiN, by 0.06, which can leave its site in several directions. A metal's expansion is an estimate, corrected by the finer mesh's stress and a guessed stiffness, and can differ by 0.05 Å from its relaxed structure's.", "segregation_energy_on_the_site_nearest_the_fault's_middle_eV": {"r2SCAN": -0.178, "PBEsol": -0.198, "RPBE": -0.189}, "agreement": "The methods agree on the sign. They span 0.02, or 11% of their mean size.", "sites": [{"height_ang": -1.16, "segregation_energy_eV": {"r2SCAN": -0.178, "PBEsol": -0.198, "RPBE": -0.189}, "r2SCAN": {"without_the_guest": {"neighbours_ang": "2 Ir at 2.695, 3 Ir at 2.707, 6 Ir at 2.719, 1 Ir at 3.220", "bader_charge_e": -0.02}, "neighbours_ang": "2 Ir at 2.615, 2 Ir at 2.647, 2 Ir at 2.666, 1 Ir at 2.674, 1 Ir at 2.680, 1 Ir at 2.731, 1 Ir at 2.754, 1 Ir at 2.760, 1 Ir at 3.247", "move_off_the_site_ang": 0.02, "bader_charge_e": 1.0, "segregation_on_the_coarser_mesh_eV": -0.162}}, {"height_ang": -3.37, "segregation_energy_eV": {"r2SCAN": -0.133, "PBEsol": -0.118, "RPBE": -0.116}, "r2SCAN": {"without_the_guest": {"neighbours_ang": "3 Ir at 2.707, 9 Ir at 2.718", "bader_charge_e": 0.02}, "neighbours_ang": "2 Ir at 2.622, 1 Ir at 2.642, 2 Ir at 2.686, 3 Ir at 2.696, 1 Ir at 2.700, 2 Ir at 2.748, 1 Ir at 2.755", "move_off_the_site_ang": 0.07, "bader_charge_e": 1.05, "segregation_on_the_coarser_mesh_eV": -0.124}}, {"height_ang": -5.58, "segregation_energy_eV": {"r2SCAN": 0.042}, "r2SCAN": {"without_the_guest": {"neighbours_ang": "12 Ir at 2.718", "bader_charge_e": 0.0}, "neighbours_ang": "2 Ir at 2.682, 3 Ir at 2.690, 7 Ir at 2.700", "move_off_the_site_ang": 0.01, "bader_charge_e": 1.0, "segregation_on_the_coarser_mesh_eV": 0.048}}, {"height_ang": -7.8, "segregation_energy_eV": {"r2SCAN": 0.012}, "r2SCAN": {"without_the_guest": {"neighbours_ang": "12 Ir at 2.719", "bader_charge_e": 0.0}, "neighbours_ang": "6 Ir at 2.691, 3 Ir at 2.698, 3 Ir at 2.703", "move_off_the_site_ang": 0.0, "bader_charge_e": 1.0, "segregation_on_the_coarser_mesh_eV": 0.02}}, {"height_ang": -10.02, "role": "the reference", "stands_at_eV": 0.0, "r2SCAN": {"without_the_guest": {"neighbours_ang": "12 Ir at 2.719", "bader_charge_e": 0.0}, "neighbours_ang": "6 Ir at 2.691, 6 Ir at 2.699", "move_off_the_site_ang": 0.0, "bader_charge_e": 1.0}}], "change_in_the_fault's_energy_for_each_percent_of_those_sites_mJ_per_m2": {"about": "It's an estimate for dilute guests spread at random, with no segregation. One part sums the energies on the 6 atomic planes of Ir nearest the fault, and is uncertain by about 1.8, from the reference alone. The other is from the fault's own stress, as each per cent changes the lattice by −0.041%, taken as alike along all axes.", "r2SCAN": -13.4, "its_parts": {"from_the_sites": -13.5, "from_the_lattice": 0.0}}, "relaxation_volume_at_the_reference_from_the_cell's_pressure_r2SCAN_ang3": -1.8, "clean_fault_r2SCAN": {"energy_mJ_per_m2": 730, "expansion_along_the_normal_ang": 0.07, "volume_for_each_site_ang3": 14.26}, "perfect_crystal_r2SCAN": {"space_group": "Fm-3m (225)", "unstrained_cell_to_which_the_indices_refer": {"a_ang": 3.845, "b_ang": 3.845, "c_ang": 3.845, "alpha": 90.0, "beta": 90.0, "gamma": 90.0}, "bulk_modulus_at_fixed_shape_and_sites_GPa": 377}, "structures_r2SCAN": {"about": "The atoms are those nearest the guest, in Å from it, with z along the fault's normal.", "cell_ang": [[8.157, -4.709, 0.0], [0.0, 9.419, 0.0], [-0.571, 1.24, 22.269]], "at_a_height_of_-1.16_ang": ["Si 0.000 0.000 0.000", "Ir -0.578 1.223 2.235", "Ir 0.768 -1.110 2.242", "Ir 2.646 -0.015 0.024", "Ir 1.307 2.304 0.024", "Ir 1.319 -0.787 -2.176", "Ir -0.026 1.542 -2.177", "Ir -1.340 -2.314 0.003", "Ir -2.680 0.001 0.001", "Ir -1.379 -0.792 -2.221", "Ir 1.338 -2.407 -0.028", "Ir -1.419 2.367 -0.030", "Ir -1.965 -1.131 2.324", "Ir 2.134 1.233 2.343", "Ir 2.691 1.556 -2.184", "Ir -0.020 -3.149 -2.206", "Ir -2.740 1.561 -2.207", "Ir -0.595 -3.487 2.323", "Ir -3.319 1.233 2.323", "Ir 3.489 -1.129 2.325", "Ir 0.765 3.592 2.324", "Ir -0.591 -0.337 4.497", "Ir 1.337 0.774 -4.414", "Ir 4.053 -0.796 -2.194", "Ir 2.122 -3.477 2.316", "Ir -1.953 3.578 2.317", "Ir 4.061 2.346 0.010", "Ir 4.047 -2.374 0.001", "Ir -0.021 -1.580 -4.421", "Ir -1.381 0.777 -4.421"], "at_the_reference": ["Si 0.000 0.000 0.000", "Ir -1.346 -2.329 0.001", "Ir 1.344 2.330 0.000", "Ir 2.690 0.001 0.000", "Ir 1.346 -2.331 0.002", "Ir -2.691 0.001 0.000", "Ir -1.346 2.332 -0.001", "Ir 1.347 -0.777 -2.205", "Ir -0.001 -1.557 2.205", "Ir -1.347 0.778 2.205", "Ir -1.348 -0.778 -2.205", "Ir 0.000 1.558 -2.205", "Ir 1.349 0.780 2.207", "Ir 0.000 -3.136 -2.215", "Ir 2.717 1.569 -2.215", "Ir 2.716 -1.568 2.216", "Ir -2.717 1.569 -2.215", "Ir -2.718 -1.568 2.216", "Ir -0.001 3.138 2.215", "Ir 1.358 0.784 -4.437", "Ir -0.001 -1.567 -4.438", "Ir -1.358 -0.783 4.439", "Ir -1.359 0.784 -4.438", "Ir 2.723 3.138 2.216", "Ir 4.078 -0.789 -2.216", "Ir -2.723 -3.137 -2.216", "Ir -4.079 0.791 2.215", "Ir 0.000 1.568 4.440", "Ir -4.078 -2.354 0.000", "Ir -1.356 3.928 -2.216"]}, "run_times": ["r²SCAN relaxation of the perfect crystal, in the DFT code (1 atoms): 14 s on 8 vCPUs (AMD EPYC).", "r²SCAN single points of the perfect crystal, in the DFT code (10 atoms): 239 s on 8 vCPUs (AMD EPYC).", "r²SCAN relaxations and single points along a slip, in the DFT code, 2 runs (10 atoms): 245 to 1,993 s each on 16 vCPUs (AMD EPYC).", "a search of a guest's sites and forms on the learned potential PET-MAD (120 atoms): 43 s on 16 vCPUs (AMD EPYC).", "r²SCAN runs of the wide cell without a guest, in the DFT code, 2 runs (120 atoms): 227 to 1,418 s each on 16 vCPUs (AMD EPYC).", "r²SCAN relaxation and single point of a guest at one site, in the DFT code, 5 runs (120 atoms): 1,036 to 2,547 s each on 32 vCPUs (AMD EPYC, Intel Xeon).", "PBEsol search for the perfect crystal's volume, in the DFT code (1 atoms): 5 s on 8 vCPUs (AMD EPYC).", "PBEsol single points on r²SCAN's structures, in the DFT code, 3 runs (120 atoms): 935 to 2,111 s each on 16 vCPUs (AMD EPYC, Intel Xeon, Intel Xeon 6975P-C).", "RPBE search for the perfect crystal's volume, in the DFT code (1 atoms): 4 s on 8 vCPUs (AMD EPYC).", "RPBE single points on r²SCAN's structures, in the DFT code, 3 runs (120 atoms): 596 to 1,592 s each on 16 vCPUs (AMD EPYC, Intel Xeon, Intel Xeon Platinum 8488C)."]}